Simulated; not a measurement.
{"formula": "Zn2Ta2O7", "space_group": "C2/c", "property": "infrared spectrum", "method": {"name": "r²SCAN, from the harmonic vibrations at Γ and the Born charges", "program": "dft", "known_error": "In our tests of r²SCAN on 200 measured infrared and Raman lines of 41 crystals, half of the frequencies were within 1.6% and nine in ten within 7%, soft ones worst, but no intensity was compared with a measurement."}, "notes": ["By symmetry, the optical modes are 16Ag + 17Bg, seen in Raman spectra alone; and 15Au + 15Bu, seen in infrared spectra alone.", "Only a few kinds of bond are examined in naming a mode's motion, so it may also stretch others.", "The lines are at their harmonic, transverse frequencies, and a negative one is imaginary. Stability away from Γ wasn't calculated. Intensities are areas, averaged over directions and for a mole of the formula as it's written. A relative one has the largest as 100, and is null where symmetry forbids the line. Brackets give the direction of the field that is absorbed. Only the main shares of the kinetic energy are given.", "The values leave out spin–orbit coupling.", "The remaining notes are on the crystal's structure and ground state.", "In a wide-gap oxide of Ti, V, Nb, Ta, Mo or W, the gap in r²SCAN is typically 0 to 15% below the measured edge of absorption, by our tests."], "caution": "Some of these results are doubtful; see the notes after them.", "structure": {"cell": {"a": 6.713, "b": 8.558, "c": 11.084, "beta": 111.13}, "sites": [["Zn", "8f", 0.203, 0.0646, 0.4962], ["Ta", "8f", 0.3002, 0.2179, 0.804], ["O", "4e", 0, 0.7502, 0.25], ["O", "8f", 0.1121, 0.1172, 0.0777], ["O", "8f", 0.1547, 0.2945, 0.3586], ["O", "8f", 0.186, 0.4738, 0.1236]], "relaxed_in": "r²SCAN", "starting_structure": "a guess, made by putting other elements into another crystal's structure, and relaxing or resizing it with learned potentials"}, "values": {"infrared_active_lines": 30, "strongest_line_cm-1": 606, "its_intensity_km_per_mol": 1899, "total_intensity_km_per_mol": 9885, "highest_polar_longitudinal_frequency_cm-1": 968, "lines": [{"frequency_cm-1": -8, "symmetry": "Bu (⊥ b)", "relative_intensity": 2, "raman_active": false, "kinetic_energy": "Ta 47%, O 35%, Zn 18%"}, {"frequency_cm-1": 42, "symmetry": "Bg", "relative_intensity": null, "raman_active": true, "kinetic_energy": "Ta 65%, O 28%"}, {"frequency_cm-1": 55, "symmetry": "Bg", "relative_intensity": null, "raman_active": true, "kinetic_energy": "Ta 66%, O 20%"}, {"frequency_cm-1": 66, "symmetry": "Ag", "relative_intensity": null, "raman_active": true, "kinetic_energy": "Ta 68%, O 25%"}, {"frequency_cm-1": 68, "symmetry": "Au (∥ b)", "relative_intensity": 0, "raman_active": false, "kinetic_energy": "O 72%, Ta 17%"}, {"frequency_cm-1": 108, "symmetry": "Au (∥ b)", "relative_intensity": 0, "raman_active": false, "kinetic_energy": "Zn 75%, O 22%"}, {"frequency_cm-1": 111, "symmetry": "Ag", "relative_intensity": null, "raman_active": true, "kinetic_energy": "Zn 76%"}, {"frequency_cm-1": 112, "symmetry": "Bg", "relative_intensity": null, "raman_active": true, "kinetic_energy": "Zn 59%, Ta 27%"}, {"frequency_cm-1": 117, "symmetry": "Bu (⊥ b)", "relative_intensity": 6, "raman_active": false, "kinetic_energy": "Zn 57%, Ta 31%"}, {"frequency_cm-1": 122, "symmetry": "Ag", "relative_intensity": null, "raman_active": true, "kinetic_energy": "Ta 47%, O 30%, Zn 24%"}, {"frequency_cm-1": 124, "symmetry": "Ag", "relative_intensity": null, "raman_active": true, "kinetic_energy": "O 65%, Zn 19%, Ta 16%"}, {"frequency_cm-1": 126, "symmetry": "Bu (⊥ b)", "relative_intensity": 20, "raman_active": false, "kinetic_energy": "O 51%, Zn 43%"}, {"frequency_cm-1": 127, "symmetry": "Bg", "relative_intensity": null, "raman_active": true, "kinetic_energy": "Ta 52%, O 25%, Zn 22%"}, {"frequency_cm-1": 132, "symmetry": "Au (∥ b)", "relative_intensity": 2, "raman_active": false, "kinetic_energy": "Ta 44%, Zn 28%, O 28%"}, {"frequency_cm-1": 155, "symmetry": "Ag", "relative_intensity": null, "raman_active": true, "kinetic_energy": "O 49%, Zn 43%"}, {"frequency_cm-1": 157, "symmetry": "Bg", "relative_intensity": null, "raman_active": true, "kinetic_energy": "Zn 53%, O 38%"}, {"frequency_cm-1": 172, "symmetry": "Bu (⊥ b)", "relative_intensity": 1, "raman_active": false, "kinetic_energy": "O 55%, Zn 35%"}, {"frequency_cm-1": 178, "symmetry": "Au (∥ b)", "relative_intensity": 8, "raman_active": false, "kinetic_energy": "Zn 49%, O 48%"}, {"frequency_cm-1": 195, "symmetry": "Bg", "relative_intensity": null, "raman_active": true, "kinetic_energy": "O 94%"}, {"frequency_cm-1": 196, "symmetry": "Au (∥ b)", "relative_intensity": 3, "raman_active": false, "kinetic_energy": "Zn 56%, Ta 37%"}, {"frequency_cm-1": 204, "symmetry": "Bu (⊥ b)", "relative_intensity": 13, "raman_active": false, "kinetic_energy": "O 46%, Zn 33%, Ta 22%"}, {"frequency_cm-1": 213, "symmetry": "Bg", "relative_intensity": null, "raman_active": true, "kinetic_energy": "Zn 59%, O 24%, Ta 16%"}, {"frequency_cm-1": 220, "symmetry": "Ag", "relative_intensity": null, "raman_active": true, "kinetic_energy": "Zn 51%, Ta 44%"}, {"frequency_cm-1": 222, "symmetry": "Bu (⊥ b)", "relative_intensity": 6, "raman_active": false, "kinetic_energy": "O 86%"}, {"frequency_cm-1": 226, "symmetry": "Au (∥ b)", "relative_intensity": 0, "raman_active": false, "kinetic_energy": "Ta 67%, O 24%"}, {"frequency_cm-1": 229, "symmetry": "Bg", "relative_intensity": null, "raman_active": true, "kinetic_energy": "Zn 44%, O 41%"}, {"frequency_cm-1": 240, "symmetry": "Bu (⊥ b)", "relative_intensity": 3, "raman_active": false, "kinetic_energy": "O 65%, Zn 19%, Ta 16%"}, {"frequency_cm-1": 247, "symmetry": "Ag", "relative_intensity": null, "raman_active": true, "kinetic_energy": "O 35%, Zn 33%, Ta 31%"}, {"frequency_cm-1": 253, "symmetry": "Bg", "relative_intensity": null, "raman_active": true, "kinetic_energy": "O 81%"}, {"frequency_cm-1": 268, "symmetry": "Ag", "relative_intensity": null, "raman_active": true, "kinetic_energy": "O 48%, Ta 30%, Zn 22%"}, {"frequency_cm-1": 270, "symmetry": "Au (∥ b)", "relative_intensity": 0, "raman_active": false, "kinetic_energy": "O 70%, Ta 23%"}, {"frequency_cm-1": 303, "symmetry": "Bu (⊥ b)", "relative_intensity": 3, "raman_active": false, "kinetic_energy": "O 82%"}, {"frequency_cm-1": 307, "symmetry": "Bg", "relative_intensity": null, "raman_active": true, "kinetic_energy": "O 89%"}, {"frequency_cm-1": 315, "symmetry": "Ag", "relative_intensity": null, "raman_active": true, "kinetic_energy": "O 84%"}, {"frequency_cm-1": 327, "symmetry": "Bu (⊥ b)", "relative_intensity": 72, "raman_active": false, "kinetic_energy": "O 80%, Zn 17%", "motion": "stretches Zn–O"}, {"frequency_cm-1": 329, "symmetry": "Au (∥ b)", "relative_intensity": 0, "raman_active": false, "kinetic_energy": "O 82%"}, {"frequency_cm-1": 341, "symmetry": "Au (∥ b)", "relative_intensity": 10, "raman_active": false, "kinetic_energy": "O 80%"}, {"frequency_cm-1": 342, "symmetry": "Ag", "relative_intensity": null, "raman_active": true, "kinetic_energy": "O 86%"}, {"frequency_cm-1": 357, "symmetry": "Bg", "relative_intensity": null, "raman_active": true, "kinetic_energy": "O 97%"}, {"frequency_cm-1": 369, "symmetry": "Au (∥ b)", "relative_intensity": 4, "raman_active": false, "kinetic_energy": "O 80%, Zn 19%"}, {"frequency_cm-1": 387, "symmetry": "Ag", "relative_intensity": null, "raman_active": true, "kinetic_energy": "O 84%", "motion": "stretches Zn–O"}, {"frequency_cm-1": 401, "symmetry": "Bg", "relative_intensity": null, "raman_active": true, "kinetic_energy": "O 72%, Zn 21%", "motion": "stretches Zn–O"}, {"frequency_cm-1": 415, "symmetry": "Bu (⊥ b)", "relative_intensity": 3, "raman_active": false, "kinetic_energy": "O 80%", "motion": "stretches Zn–O"}, {"frequency_cm-1": 431, "symmetry": "Ag", "relative_intensity": null, "raman_active": true, "kinetic_energy": "O 94%"}, {"frequency_cm-1": 443, "symmetry": "Au (∥ b)", "relative_intensity": 2, "raman_active": false, "kinetic_energy": "O 90%"}, {"frequency_cm-1": 445, "symmetry": "Bg", "relative_intensity": null, "raman_active": true, "kinetic_energy": "O 97%", "motion": "stretches Zn–O"}, {"frequency_cm-1": 471, "symmetry": "Bu (⊥ b)", "relative_intensity": 0, "raman_active": false, "kinetic_energy": "O 96%", "motion": "stretches Zn–O"}, {"frequency_cm-1": 497, "symmetry": "Ag", "relative_intensity": null, "raman_active": true, "kinetic_energy": "O 94%", "motion": "stretches Zn–O"}, {"frequency_cm-1": 515, "symmetry": "Au (∥ b)", "relative_intensity": 5, "raman_active": false, "kinetic_energy": "O 96%"}, {"frequency_cm-1": 606, "symmetry": "Bu (⊥ b)", "relative_intensity": 100, "raman_active": false, "kinetic_energy": "O 91%", "motion": "stretches Ta–O"}, {"frequency_cm-1": 651, "symmetry": "Au (∥ b)", "relative_intensity": 25, "raman_active": false, "kinetic_energy": "O 93%", "motion": "stretches Ta–O and Zn–O"}, {"frequency_cm-1": 658, "symmetry": "Bg", "relative_intensity": null, "raman_active": true, "kinetic_energy": "O 96%", "motion": "stretches Ta–O"}, {"frequency_cm-1": 675, "symmetry": "Bu (⊥ b)", "relative_intensity": 86, "raman_active": false, "kinetic_energy": "O 93%", "motion": "stretches Ta–O"}, {"frequency_cm-1": 689, "symmetry": "Ag", "relative_intensity": null, "raman_active": true, "kinetic_energy": "O 95%", "motion": "stretches Ta–O and Zn–O"}, {"frequency_cm-1": 741, "symmetry": "Au (∥ b)", "relative_intensity": 79, "raman_active": false, "kinetic_energy": "O 94%", "motion": "stretches Ta–O and Zn–O"}, {"frequency_cm-1": 762, "symmetry": "Ag", "relative_intensity": null, "raman_active": true, "kinetic_energy": "O 93%", "motion": "stretches Ta–O and Zn–O"}, {"frequency_cm-1": 773, "symmetry": "Bg", "relative_intensity": null, "raman_active": true, "kinetic_energy": "O 92%", "motion": "stretches Ta–O"}, {"frequency_cm-1": 778, "symmetry": "Bu (⊥ b)", "relative_intensity": 21, "raman_active": false, "kinetic_energy": "O 92%", "motion": "stretches Ta–O"}, {"frequency_cm-1": 842, "symmetry": "Bg", "relative_intensity": null, "raman_active": true, "kinetic_energy": "O 92%", "motion": "stretches Ta–O"}, {"frequency_cm-1": 873, "symmetry": "Au (∥ b)", "relative_intensity": 14, "raman_active": false, "kinetic_energy": "O 96%", "motion": "stretches Ta–O and Zn–O"}, {"frequency_cm-1": 881, "symmetry": "Ag", "relative_intensity": null, "raman_active": true, "kinetic_energy": "O 98%", "motion": "stretches Ta–O and Zn–O"}, {"frequency_cm-1": 919, "symmetry": "Bu (⊥ b)", "relative_intensity": 31, "raman_active": false, "kinetic_energy": "O 99%", "motion": "stretches Ta–O"}, {"frequency_cm-1": 925, "symmetry": "Bg", "relative_intensity": null, "raman_active": true, "kinetic_energy": "O 99%", "motion": "stretches Ta–O"}]}, "ground_state": {"method": "r²SCAN", "program": "dft", "energy_above_hull_meV_per_atom": 77, "magnetic_order": "none"}, "notes_on_the_results": {"notes": ["The second strongest line, at 675 cm⁻¹, is 86% as strong as the strongest, so a small error could make them change places.", "The Born charges, as means over directions and each element's atoms, are 2.45 for Zn, 5.16 for Ta and −2.17 for O. A line's dipole needn't follow from the mean Born charges, since their principal values run from 4.29 to 6.38 for Ta and from −6.01 to −0.82 for O.", "The lowest vibration at Γ, at 8i cm⁻¹, is too near zero to tell whether the crystal would distort.", "The remaining notes are on the crystal's structure and ground state.", "The crystal's relaxation moved far from the starting structure.", "Learned potentials relaxed some other structures of this formula and put them higher, and DFT didn't calculate them, so one may still be lower."]}, "run_times": {"this_property": ["r²SCAN DFPT Γ-point phonons, permittivity and Born charges with their ground state (22 atoms, 32 k-points, further k-points of its own for the field's response): 46 s on 16 vCPUs (AMD EPYC)."]}}